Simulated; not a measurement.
{"material": "Cm B₄C(010) on I-42d CuPN₂(101)", "family": "junctions of semiconductors and insulators", "design": {"substrate": "CuPN2", "film": "B4C", "fit": 1}, "method": "One abrupt interface between two stoichiometric slabs in vacuum, at 0 K, with the film strained to the substrate. Indices are on the axes of each space group's standard setting. Each crystal was relaxed beforehand in r²SCAN+rVV10 in VASP. The learned potential PET-MAD ranked its faces and endings, and with D3 chose the arrangement, and but for magnetic metals and some other magnets set the film's thinning and inner displacements and each slab's far face, which DFT holds as they are. r²SCAN+rVV10 in our DFT code (PAW, 480 eV, dipole correction) relaxed up to 6 Å on each side of the interface, and the same atoms of each slab alone, for up to three pairs of endings. The values are those of the pair with the highest work of separation less the cost of its two cuts, which is the potential's less what the bare slabs gain in DFT. That pair's bare film is then compared, by its shape, with a table, made once beforehand, of the substrates that this library's calculations relaxed for the same cut of its face. Here the most like of them lies clearly above the lowest in a cell that tiles this one, of those with no more paired anions. So the film is also started from that lowest slab, strained to fit, and relaxed and run in the same way as the search's. It ends 0.12 J/m² lower, so the work of separation, the film's bare levels and the dipole are that film's. The field that carries the film's band edges to the interface in the joined cell is still fitted with the search's own film. Band edges are those of the unstrained bulk crystals in HSE06, plus any spin–orbit shift, lined up by the atoms' potentials in each slab's middle, and followed to the interface along any field there. The spin–orbit shifts of CuPN₂ are from r²SCAN in VASP.", "check_against_measurements": {"summary": "The valence offsets were compared with published measurements on 103 pairs, whatever face was measured, and the conduction offsets on 40, many of them derived from measured gaps. They were 0.91 and 0.93 eV off (root mean square). Half of the valence offsets were within 0.38 eV, but 19 missed by over 1 eV, and the worst by 3.9 eV. Sorted afterwards, those with a face that is said to be made neutral by a partly filled plane, or with a warning of a field, did no better than predicting no change, and those with a gap of over 6 eV were about 1.2 eV off. The work and the dipole are unchecked. About a fifth of the library was added after this comparison: most of its magnets, ordered alloys and semimetals, every crystal of over 24 atoms, and those with Pr, Nd or a noble gas.", "properties": {"valence offset": {"bar": "missed, with a mean error in a change of 0.92 eV, against a bar of 0.35 and 1.76 for predicting no change", "least_change_taken_as_resolved": "0.95 eV"}, "conduction offset": {"bar": "missed, with a mean error in a change of 0.70 eV, against a bar of 0.35 and 1.42 for predicting no change", "least_change_taken_as_resolved": "0.95 eV"}}}, "known_limit": "Our DFT code often warns that a k-mesh, which is shifted off Γ, lacks the crystal's symmetry. For 107 bulk crystals with that warning, the HSE06 gaps were within 0.1 eV of VASP's. Its effect on the slabs is untested.", "warnings": ["B₄C is a small ordered cell, which stands for a crystal whose mixed atoms are usually disordered. Its gap and band edges may differ from a random one's by a few tenths of an eV.", "Real boron carbide's gap is much narrower than any ordered cell's.", "Nothing tests how far the two crystals would react in time, or whether this interface could be grown. Other faces, endings or oxygen contents can give very different values."], "caution": "Some of these results are doubtful; see the notes after them.", "substrate": {"formula": "CuPN2", "space_group": "I-42d", "lattice_lengths_A": [4.45, 4.45, 7.667], "face": "(101)", "cells_in_the_ending": 2, "outer_planes_before_relaxing": "Cu, N at 0.5 Å, Cu at 1.0 Å, P₂N₂ at 1.8 Å", "on_the_relaxed_bare_face": "each element's outermost atom lies at a depth of 0.0 Å for Cu, 0.2 Å for N and 1.5 Å for P", "hse06_gap_eV": 3.29, "r2scan_rvv10_gap_without_spin_orbit_coupling_eV": 2.12, "spin_orbit_coupling_included": true, "bare_ionisation_energy_eV": 6.27, "bare_electron_affinity_eV": 2.98}, "film": {"formula": "B4C", "space_group": "Cm", "lattice_lengths_A": [8.747, 5.592, 5.041], "face": "(010)", "cells_in_the_ending": 1, "outer_planes_before_relaxing": "B₂, B₂ at 0.5 Å, B₄C₃ at 1.4 Å, B₂ at 2.3 Å", "on_the_relaxed_bare_face": "each element's outermost atom lies at a depth of 0.0 Å for B and 1.3 Å for C", "note": "The lattice lengths are the unstrained crystal's, and the bare levels the strained film's.", "hse06_gap_eV": 3.78, "r2scan_rvv10_gap_without_spin_orbit_coupling_eV": 3.19, "spin_orbit_coupling_included": false, "bare_ionisation_energy_eV": 6.61, "bare_electron_affinity_eV": 2.82}, "fit": "2 cells of B₄C(010) on 4 of CuPN₂(101), with [100] along [010], in 78.9 Å² and 340 atoms; the film is strained by +3.9% and −1.8% in the plane and −0.6% along its normal", "values": {"valence_offset_eV": -0.1, "conduction_offset_eV": 0.39, "work_of_separation_J_per_m2": 3.54, "shortest_distance_across_A": 1.43, "interface_dipole_eV": 0.23, "alignment": "between types I and II, as the two valence edges are nearly level"}, "standard_errors": {}, "definitions": {"valence_offset_eV": "The film's valence edge less the substrate's.", "conduction_offset_eV": "The film's conduction edge less the substrate's.", "work_of_separation_J_per_m2": "The energy to part the interface into two relaxed slabs, with the film still strained.", "shortest_distance_across_A": "The shortest distance between an atom of the substrate and one of the film.", "interface_dipole_eV": "How far joining raises the film's levels against the substrate's, from where a common vacuum level puts them."}, "search": ["the learned potential PET-MAD, with D3's dispersion, relaxed 64 placings of 2 pairs of endings, and has a work of separation of 3.73 J/m² for this one, against its own bare slabs", "CuPN₂(101) is made neutral by a partly filled outer plane, and ends, before relaxing and in 2 cells of its face, in Cu, N at 0.5 Å, Cu at 1.0 Å, P₂N₂ at 1.8 Å", "B₄C ends, before relaxing and in one cell of its face, in B₂, B₂ at 0.5 Å, B₄C₃ at 1.4 Å, B₂ at 2.3 Å"], "other_endings": ["with B₄C ending in B, B₂ at 0.5 Å, B at 1.0 Å, B₄C₃ at 1.9 Å (the cut goes through a plane of B₂, and leaves it partly filled, with B), the search's own cells rank 1.38 J/m² behind in the same DFT, and that pair was taken no further"], "bonding": "shortest distance across 1.43 Å (B–N, the film's atom first); contacts within 1.17 times their covalent radii and 0.7 Å of both atoms' shortest: B–N 5.1 per nm² at 1.43–1.59 Å, C–Cu 3.8 per nm² at 2.05–2.16 Å, B–Cu 5.1 per nm² at 2.06–2.08 Å, B–P 2.5 per nm² at 2.12–2.13 Å", "structure": {"cell_A": [[-8.9, 0.0, 0.0], [-4.45, -8.865, 0.0], [0.0, 0.0, 50.4]], "symbols": "Cu N Cu N N P P N N P P N N Cu Cu N N Cu Cu N N P P N N P P N N Cu Cu N N Cu Cu N N P P N N P P N N Cu Cu N N Cu Cu N N P P N N P P N N Cu Cu N N Cu Cu N N P P N N P P N N Cu N Cu Cu N Cu N N P P N N P P N N Cu Cu N N Cu Cu N N P P N N P P N N Cu Cu N N Cu Cu N N P P N N P P N N Cu Cu N N Cu Cu N N P P N N P P N N Cu Cu N N Cu Cu N N P P N N P P N N Cu N Cu B B B B B B B B C C C B B B B B B B B B B B B C C C B B B B B B B B B B B B C C C B B B B B B B B B B B B C C C B B B B B B B B B B B B C C C B B B B B B B B B B B B C C C B B B B B B B B B B B B C C C B B B B B B B B B B B B C C C B B B B B B B B B B B B C C C B B B B B B B B B B B B C C C B B B B B B B B B B B B C C C B B B B B B B B B B B B C C C B B B B", "substrate_atoms": 160, "positions_from_the_learned_potential_A": [[-8.89, -1.87, 7.03], [-7.35, -0.85, 7.14], [-8.68, -8.42, 7.85], [-5.59, -2.4, 8.48], [-7.78, -6.76, 8.45], [-6.69, -1.17, 8.55], [-8.93, -5.54, 8.46], [-8.15, -4.21, 9.14], [-5.89, -8.62, 9.09], [-8.89, -2.84, 9.56], [-6.66, -7.21, 9.53], [-7.77, -1.62, 9.8], [-5.54, -6.03, 9.8], [-8.89, -0.06, 10.49], [-6.67, -4.49, 10.43], [-5.22, -3.1, 11.02], [-7.43, -7.54, 11.0], [-6.68, -1.73, 11.48], [-8.92, -6.18, 11.47], [-5.56, -0.16, 12.28], [-7.79, -4.59, 12.28], [-6.68, -7.82, 12.42], [-8.9, -3.39, 12.43], [-8.16, -2.0, 12.92], [-5.94, -6.43, 12.92], [-8.9, -0.61, 13.4], [-6.68, -5.04, 13.4], [-7.79, -8.28, 13.56], [-5.56, -3.85, 13.56], [-8.9, -6.7, 14.37], [-6.68, -2.27, 14.37], [-5.19, -0.88, 14.85], [-7.41, -5.31, 14.85], [-6.68, -8.36, 15.33], [-8.9, -3.93, 15.33], [-5.56, -6.78, 16.14], [-7.79, -2.35, 16.14], [-6.68, -5.58, 16.29], [-8.9, -1.15, 16.29], [-8.16, -8.63, 16.77], [-5.94, -4.2, 16.77], [-8.9, -7.24, 17.25], [-6.68, -2.81, 17.25], [-7.79, -6.04, 17.41], [-5.56, -1.61, 17.41], [-8.9, -4.47, 18.22], [-6.68, -0.04, 18.22], [-5.19, -7.51, 18.7], [-7.41, -3.08, 18.7], [-6.68, -6.13, 19.18], [-8.9, -1.69, 19.18], [-5.56, -4.55, 19.98], [-7.79, -0.12, 19.98], [-6.68, -3.35, 20.14], [-8.9, -7.78, 20.14], [-8.16, -6.4, 20.62], [-5.94, -1.96, 20.62], [-8.91, -5.03, 21.14], [-6.68, -0.57, 21.12], [-7.78, -3.83, 21.28], [-5.55, -8.23, 21.27], [-8.81, -2.23, 21.91], [-6.76, -6.69, 22.18], [-5.24, -5.32, 22.49], [-7.44, -0.82, 22.56], [-6.69, -3.9, 23.09], [-8.9, -8.25, 23.2], [-5.57, -2.29, 23.71], [-7.76, -6.77, 24.05], [-6.66, -1.11, 24.0], [-8.87, -5.58, 24.11], [-8.18, -4.15, 24.5], [-5.9, -8.57, 24.6], [-8.99, -2.74, 24.78], [-6.54, -7.13, 25.22], [-7.75, -1.64, 25.19], [-5.47, -5.88, 25.09], [-4.48, -5.16, 26.8], [-4.93, -3.02, 26.2], [-6.67, -3.9, 26.63], [-4.44, -1.87, 7.03], [-2.9, -0.85, 7.14], [-4.23, -8.42, 7.85], [-10.04, -2.4, 8.48], [-12.23, -6.76, 8.45], [-2.24, -1.17, 8.55], [-4.48, -5.54, 8.46], [-3.7, -4.21, 9.14], [-10.34, -8.62, 9.09], [-4.44, -2.84, 9.56], [-11.11, -7.21, 9.53], [-3.32, -1.62, 9.8], [-9.99, -6.03, 9.8], [-4.44, -0.06, 10.49], [-11.12, -4.49, 10.43], [-9.67, -3.1, 11.02], [-11.88, -7.54, 11.0], [-2.23, -1.73, 11.48], [-4.47, -6.18, 11.47], [-1.11, -0.16, 12.28], [-3.34, -4.59, 12.28], [-11.13, -7.82, 12.42], [-4.45, -3.39, 12.43], [-3.71, -2.0, 12.92], [-10.39, -6.43, 12.92], [-4.45, -0.61, 13.4], [-11.13, -5.04, 13.4], [-12.24, -8.28, 13.56], [-10.01, -3.85, 13.56], [-4.45, -6.7, 14.37], [-2.22, -2.27, 14.37], [-0.74, -0.88, 14.85], [-2.96, -5.31, 14.85], [-11.13, -8.36, 15.33], [-4.45, -3.93, 15.33], [-10.01, -6.78, 16.14], [-3.34, -2.35, 16.14], [-11.13, -5.58, 16.29], [-4.45, -1.15, 16.29], [-12.61, -8.63, 16.77], [-10.39, -4.2, 16.77], [-4.45, -7.24, 17.25], [-2.22, -2.81, 17.25], [-3.34, -6.04, 17.41], [-1.11, -1.61, 17.41], [-4.45, -4.47, 18.22], [-2.22, -0.04, 18.22], [-9.64, -7.51, 18.7], [-2.96, -3.08, 18.7], [-11.13, -6.13, 19.18], [-4.45, -1.69, 19.18], [-10.01, -4.55, 19.98], [-3.34, -0.12, 19.98], [-2.22, -3.35, 20.14], [-4.45, -7.78, 20.14], [-3.71, -6.4, 20.62], [-1.49, -1.96, 20.62], [-4.46, -5.01, 21.09], [-2.21, -0.55, 21.07], [-3.34, -3.8, 21.25], [-10.0, -8.24, 21.28], [-4.41, -2.18, 22.0], [-11.12, -6.69, 22.08], [-9.62, -5.34, 22.62], [-2.98, -0.73, 22.49], [-2.08, -3.83, 22.94], [-4.47, -8.28, 23.12], [-9.91, -2.13, 23.55], [-12.21, -6.74, 23.81], [-2.18, -0.99, 23.89], [-4.45, -5.53, 23.91], [-3.7, -4.08, 24.14], [-10.42, -8.61, 24.5], [-4.36, -2.67, 24.76], [-11.28, -7.33, 25.08], [-3.32, -1.47, 24.93], [-10.03, -6.08, 25.33], [-2.42, -4.43, 25.51], [-10.05, -2.84, 25.93], [-2.08, -1.02, 26.5], [-5.58, -3.94, 43.37], [-5.46, -5.57, 43.37], [-6.83, -4.88, 42.83], [-4.21, -4.64, 42.82], [-6.54, -3.33, 42.08], [-6.32, -6.33, 42.05], [-4.5, -6.22, 42.09], [-8.83, -2.56, 42.31], [-4.78, -3.31, 42.03], [-10.16, -2.93, 41.97], [-7.51, -2.16, 41.98], [-4.01, -4.73, 41.11], [-7.01, -4.82, 41.11], [-10.03, -3.89, 40.74], [-7.66, -1.22, 40.74], [-5.43, -5.67, 40.63], [-5.58, -3.88, 40.61], [-0.32, -0.4, 40.19], [-8.49, -4.7, 40.18], [-4.25, -7.82, 39.29], [-8.56, -1.86, 39.29], [-6.76, -1.72, 39.3], [-4.37, -2.52, 39.21], [-9.2, -3.34, 39.29], [-5.72, -2.98, 39.28], [-5.22, -6.54, 39.29], [-8.48, -4.7, 38.39], [-0.33, -0.4, 38.38], [-5.59, -3.89, 37.94], [-5.43, -5.67, 37.94], [-7.65, -1.24, 37.87], [-10.04, -3.88, 37.86], [-7.0, -4.83, 37.42], [-4.03, -4.7, 37.41], [-6.49, -3.39, 36.51], [-6.32, -6.29, 36.51], [-4.52, -6.16, 36.51], [-8.8, -2.5, 36.51], [-4.77, -3.33, 36.51], [-10.15, -2.99, 36.51], [-7.43, -2.1, 36.51], [-4.03, -4.7, 35.61], [-7.0, -4.83, 35.6], [-10.04, -3.89, 35.16], [-7.65, -1.24, 35.16], [-5.42, -5.67, 35.09], [-5.59, -3.88, 35.08], [-0.33, -0.4, 34.64], [-8.48, -4.7, 34.64], [-4.27, -7.82, 33.73], [-8.54, -1.86, 33.73], [-6.74, -1.73, 33.73], [-4.35, -2.5, 33.73], [-9.22, -3.33, 33.73], [-5.7, -2.99, 33.73], [-5.21, -6.53, 33.73], [-8.48, -4.7, 32.83], [-0.33, -0.4, 32.82], [-5.59, -3.89, 32.39], [-5.43, -5.67, 32.38], [-7.65, -1.24, 32.31], [-10.04, -3.88, 32.3], [-7.0, -4.83, 31.86], [-4.03, -4.7, 31.86], [-6.49, -3.39, 30.97], [-6.33, -6.3, 30.94], [-4.55, -6.17, 30.93], [-8.81, -2.48, 31.04], [-4.75, -3.34, 30.95], [-10.16, -2.96, 31.01], [-7.43, -2.09, 30.94], [-4.05, -4.73, 30.07], [-6.99, -4.84, 30.08], [-10.02, -3.87, 29.71], [-7.64, -1.19, 29.62], [-5.48, -5.68, 29.45], [-5.6, -3.89, 29.54], [-0.29, -0.35, 29.11], [-8.45, -4.69, 29.17], [-4.33, -7.76, 28.15], [-8.53, -1.82, 28.21], [-6.74, -1.72, 28.19], [-4.45, -2.62, 27.51], [-9.2, -3.3, 28.35], [-5.75, -2.93, 28.35], [-5.34, -6.55, 28.09], [-8.43, -4.59, 27.43], [-0.3, -0.41, 27.36], [-7.72, -1.11, 26.65], [-9.94, -3.81, 27.0], [-7.8, -8.37, 43.37], [-3.24, -1.13, 43.37], [-4.61, -0.45, 42.83], [-1.99, -0.21, 42.82], [-8.76, -7.76, 42.08], [-4.1, -1.9, 42.05], [-2.28, -1.79, 42.09], [-11.06, -6.99, 42.31], [-7.01, -7.74, 42.03], [-12.38, -7.36, 41.97], [-9.74, -6.59, 41.98], [-1.78, -0.29, 41.11], [-4.79, -0.39, 41.11], [-12.26, -8.32, 40.74], [-9.89, -5.65, 40.74], [-3.2, -1.24, 40.63], [-7.8, -8.31, 40.61], [-2.54, -4.83, 40.19], [-6.26, -0.27, 40.18], [-2.03, -3.39, 39.29], [-10.78, -6.29, 39.29], [-8.99, -6.16, 39.3], [-6.59, -6.95, 39.21], [-11.43, -7.77, 39.29], [-7.95, -7.41, 39.28], [-3.0, -2.11, 39.29], [-6.25, -0.27, 38.39], [-2.55, -4.83, 38.38], [-7.81, -8.32, 37.94], [-3.2, -1.24, 37.94], [-9.87, -5.67, 37.87], [-12.26, -8.32, 37.86], [-4.78, -0.4, 37.42], [-1.8, -0.27, 37.41], [-8.72, -7.82, 36.51], [-4.09, -1.86, 36.51], [-2.29, -1.73, 36.51], [-11.03, -6.93, 36.51], [-6.99, -7.76, 36.51], [-12.38, -7.42, 36.51], [-9.66, -6.53, 36.51], [-1.8, -0.27, 35.61], [-4.78, -0.4, 35.6], [-12.26, -8.32, 35.16], [-9.88, -5.67, 35.16], [-3.2, -1.24, 35.09], [-7.81, -8.32, 35.08], [-2.55, -4.83, 34.64], [-6.25, -0.27, 34.64], [-2.04, -3.39, 33.73], [-10.77, -6.29, 33.73], [-8.97, -6.16, 33.73], [-6.58, -6.93, 33.73], [-11.44, -7.76, 33.73], [-7.93, -7.42, 33.73], [-2.98, -2.1, 33.73], [-6.25, -0.27, 32.83], [-2.55, -4.83, 32.82], [-7.81, -8.32, 32.39], [-3.2, -1.24, 32.38], [-9.87, -5.67, 32.31], [-12.26, -8.32, 32.3], [-4.78, -0.4, 31.86], [-1.8, -0.27, 31.86], [-8.7, -7.83, 30.95], [-4.1, -1.86, 30.92], [-2.31, -1.72, 30.94], [-11.03, -6.92, 31.01], [-6.97, -7.77, 30.95], [-12.38, -7.4, 30.97], [-9.64, -6.55, 30.97], [-1.8, -0.27, 30.04], [-4.75, -0.37, 30.02], [-12.25, -8.27, 29.62], [-9.84, -5.67, 29.66], [-3.21, -1.23, 29.45], [-7.76, -8.29, 29.49], [-2.53, -4.83, 29.22], [-6.23, -0.25, 29.1], [-2.1, -3.38, 28.32], [-10.68, -6.3, 28.22], [-8.87, -6.16, 28.19], [-6.61, -7.17, 27.3], [-11.41, -7.73, 28.21], [-7.8, -7.33, 28.24], [-3.08, -2.12, 28.14], [-6.4, -0.21, 27.39], [-2.48, -4.89, 27.49], [-9.84, -5.58, 26.81], [-12.16, -8.17, 26.75]], "relaxed_positions_A": [[-8.89, -1.87, 7.03], [-7.35, -0.85, 7.14], [-8.68, -8.42, 7.85], [-5.59, -2.4, 8.48], [-7.78, -6.76, 8.45], [-6.69, -1.17, 8.55], [-8.93, -5.54, 8.46], [-8.15, -4.21, 9.14], [-5.89, -8.62, 9.09], [-8.89, -2.84, 9.56], [-6.66, -7.21, 9.53], [-7.77, -1.62, 9.8], [-5.54, -6.03, 9.8], [-8.89, -0.06, 10.49], [-6.67, -4.49, 10.43], [-5.22, -3.1, 11.02], [-7.43, -7.54, 11.0], [-6.68, -1.73, 11.48], [-8.92, -6.18, 11.47], [-5.56, -0.16, 12.28], [-7.79, -4.59, 12.28], [-6.68, -7.82, 12.42], [-8.9, -3.39, 12.43], [-8.16, -2.0, 12.92], [-5.94, -6.43, 12.92], [-8.9, -0.61, 13.4], [-6.68, -5.04, 13.4], [-7.79, -8.28, 13.56], [-5.56, -3.85, 13.56], [-8.9, -6.7, 14.37], [-6.68, -2.27, 14.37], [-5.19, -0.88, 14.85], [-7.41, -5.31, 14.85], [-6.68, -8.36, 15.33], [-8.9, -3.93, 15.33], [-5.56, -6.78, 16.14], [-7.79, -2.35, 16.14], [-6.68, -5.58, 16.29], [-8.9, -1.15, 16.29], [-8.16, -8.63, 16.77], [-5.94, -4.2, 16.77], [-8.9, -7.24, 17.25], [-6.68, -2.81, 17.25], [-7.79, -6.04, 17.41], [-5.56, -1.61, 17.41], [-8.9, -4.47, 18.22], [-6.68, -0.04, 18.22], [-5.19, -7.51, 18.7], [-7.41, -3.08, 18.7], [-6.68, -6.13, 19.18], [-8.9, -1.69, 19.18], [-5.56, -4.55, 19.98], [-7.79, -0.12, 19.98], [-6.68, -3.35, 20.14], [-8.9, -7.78, 20.14], [-8.16, -6.4, 20.62], [-5.94, -1.96, 20.62], [-8.91, -5.02, 21.14], [-6.68, -0.57, 21.12], [-7.78, -3.84, 21.27], [-5.55, -8.23, 21.27], [-8.81, -2.26, 21.94], [-6.75, -6.7, 22.18], [-5.23, -5.31, 22.5], [-7.44, -0.81, 22.58], [-6.7, -3.9, 23.08], [-8.92, -8.25, 23.13], [-5.58, -2.29, 23.73], [-7.76, -6.78, 24.05], [-6.66, -1.1, 24.01], [-8.87, -5.58, 24.11], [-8.17, -4.15, 24.49], [-5.92, -8.57, 24.64], [-8.97, -2.74, 24.8], [-6.57, -7.12, 25.23], [-7.75, -1.64, 25.21], [-5.48, -5.89, 25.11], [-4.37, -5.35, 26.73], [-4.97, -2.96, 26.25], [-6.61, -3.94, 26.71], [-4.44, -1.87, 7.03], [-2.9, -0.85, 7.14], [-4.23, -8.42, 7.85], [-10.04, -2.4, 8.48], [-12.23, -6.76, 8.45], [-2.24, -1.17, 8.55], [-4.48, -5.54, 8.46], [-3.7, -4.21, 9.14], [-10.34, -8.62, 9.09], [-4.44, -2.84, 9.56], [-11.11, -7.21, 9.53], [-3.32, -1.62, 9.8], [-9.99, -6.03, 9.8], [-4.44, -0.06, 10.49], [-11.12, -4.49, 10.43], [-9.67, -3.1, 11.02], [-11.88, -7.54, 11.0], [-2.23, -1.73, 11.48], [-4.47, -6.18, 11.47], [-1.11, -0.16, 12.28], [-3.34, -4.59, 12.28], [-11.13, -7.82, 12.42], [-4.45, -3.39, 12.43], [-3.71, -2.0, 12.92], [-10.39, -6.43, 12.92], [-4.45, -0.61, 13.4], [-11.13, -5.04, 13.4], [-12.24, -8.28, 13.56], [-10.01, -3.85, 13.56], [-4.45, -6.7, 14.37], [-2.22, -2.27, 14.37], [-0.74, -0.88, 14.85], [-2.96, -5.31, 14.85], [-11.13, -8.36, 15.33], [-4.45, -3.93, 15.33], [-10.01, -6.78, 16.14], [-3.34, -2.35, 16.14], [-11.13, -5.58, 16.29], [-4.45, -1.15, 16.29], [-12.61, -8.63, 16.77], [-10.39, -4.2, 16.77], [-4.45, -7.24, 17.25], [-2.22, -2.81, 17.25], [-3.34, -6.04, 17.41], [-1.11, -1.61, 17.41], [-4.45, -4.47, 18.22], [-2.22, -0.04, 18.22], [-9.64, -7.51, 18.7], [-2.96, -3.08, 18.7], [-11.13, -6.13, 19.18], [-4.45, -1.69, 19.18], [-10.01, -4.55, 19.98], [-3.34, -0.12, 19.98], [-2.22, -3.35, 20.14], [-4.45, -7.78, 20.14], [-3.71, -6.4, 20.62], [-1.49, -1.96, 20.62], [-4.46, -5.01, 21.09], [-2.21, -0.56, 21.08], [-3.34, -3.81, 21.26], [-10.01, -8.24, 21.27], [-4.41, -2.19, 22.01], [-11.13, -6.7, 22.1], [-9.63, -5.35, 22.63], [-2.97, -0.74, 22.51], [-2.13, -3.86, 22.96], [-4.51, -8.28, 23.11], [-9.91, -2.15, 23.59], [-12.21, -6.73, 23.84], [-2.18, -1.01, 23.92], [-4.46, -5.54, 23.93], [-3.72, -4.08, 24.22], [-10.41, -8.6, 24.52], [-4.39, -2.66, 24.8], [-11.26, -7.33, 25.09], [-3.31, -1.49, 24.97], [-10.01, -6.11, 25.35], [-2.41, -4.42, 25.51], [-10.01, -2.87, 25.96], [-2.1, -1.02, 26.57], [-5.58, -3.95, 43.43], [-5.47, -5.57, 43.43], [-6.84, -4.88, 42.89], [-4.22, -4.64, 42.88], [-6.54, -3.34, 42.14], [-6.33, -6.33, 42.11], [-4.51, -6.23, 42.15], [-8.84, -2.56, 42.37], [-4.79, -3.32, 42.09], [-10.16, -2.93, 42.03], [-7.52, -2.17, 42.04], [-4.01, -4.73, 41.17], [-7.02, -4.83, 41.17], [-10.03, -3.89, 40.8], [-7.67, -1.23, 40.8], [-5.43, -5.68, 40.69], [-5.58, -3.88, 40.67], [-0.32, -0.4, 40.25], [-8.49, -4.71, 40.24], [-4.26, -7.83, 39.35], [-8.56, -1.86, 39.35], [-6.77, -1.73, 39.36], [-4.37, -2.52, 39.27], [-9.21, -3.34, 39.35], [-5.73, -2.99, 39.34], [-5.22, -6.55, 39.35], [-8.48, -4.7, 38.45], [-0.33, -0.41, 38.44], [-5.59, -3.89, 38.0], [-5.43, -5.68, 38.0], [-7.65, -1.24, 37.93], [-10.04, -3.89, 37.92], [-7.01, -4.84, 37.48], [-4.03, -4.7, 37.47], [-6.49, -3.4, 36.57], [-6.32, -6.3, 36.57], [-4.52, -6.17, 36.57], [-8.81, -2.5, 36.57], [-4.77, -3.33, 36.57], [-10.16, -3.0, 36.57], [-7.44, -2.11, 36.57], [-4.03, -4.7, 35.67], [-7.01, -4.84, 35.66], [-10.04, -3.89, 35.22], [-7.65, -1.24, 35.22], [-5.43, -5.68, 35.15], [-5.59, -3.89, 35.14], [-0.33, -0.41, 34.7], [-8.48, -4.7, 34.7], [-4.27, -7.83, 33.79], [-8.55, -1.87, 33.79], [-6.75, -1.74, 33.79], [-4.36, -2.5, 33.79], [-9.22, -3.33, 33.79], [-5.71, -3.0, 33.79], [-5.21, -6.54, 33.79], [-8.48, -4.7, 32.89], [-0.33, -0.41, 32.88], [-5.59, -3.89, 32.45], [-5.43, -5.68, 32.44], [-7.65, -1.24, 32.37], [-10.04, -3.89, 32.36], [-7.01, -4.84, 31.93], [-4.03, -4.7, 31.92], [-6.49, -3.4, 31.02], [-6.34, -6.3, 31.0], [-4.56, -6.17, 31.0], [-8.81, -2.5, 31.06], [-4.75, -3.36, 31.0], [-10.17, -2.96, 31.06], [-7.44, -2.1, 31.0], [-4.05, -4.73, 30.11], [-7.01, -4.84, 30.14], [-10.03, -3.88, 29.77], [-7.64, -1.19, 29.68], [-5.49, -5.68, 29.51], [-5.61, -3.9, 29.59], [-0.31, -0.35, 29.16], [-8.47, -4.7, 29.25], [-4.34, -7.75, 28.21], [-8.54, -1.83, 28.26], [-6.75, -1.72, 28.24], [-4.46, -2.58, 27.54], [-9.2, -3.31, 28.4], [-5.75, -2.93, 28.38], [-5.35, -6.51, 28.12], [-8.41, -4.61, 27.49], [-0.32, -0.42, 27.4], [-7.72, -1.11, 26.69], [-9.93, -3.81, 27.04], [-7.8, -8.38, 43.43], [-3.24, -1.14, 43.43], [-4.61, -0.45, 42.89], [-1.99, -0.21, 42.88], [-8.77, -7.77, 42.14], [-4.1, -1.9, 42.11], [-2.28, -1.8, 42.15], [-11.06, -7.0, 42.37], [-7.01, -7.75, 42.09], [-12.39, -7.37, 42.03], [-9.74, -6.6, 42.04], [-1.79, -0.3, 41.17], [-4.79, -0.39, 41.17], [-12.26, -8.33, 40.8], [-9.89, -5.66, 40.8], [-3.21, -1.24, 40.69], [-7.81, -8.31, 40.67], [-2.54, -4.83, 40.25], [-6.27, -0.28, 40.24], [-2.03, -3.4, 39.35], [-10.79, -6.3, 39.35], [-8.99, -6.16, 39.36], [-6.6, -6.95, 39.27], [-11.43, -7.78, 39.35], [-7.95, -7.42, 39.34], [-3.0, -2.11, 39.35], [-6.26, -0.27, 38.45], [-2.56, -4.84, 38.44], [-7.81, -8.32, 38.0], [-3.2, -1.24, 38.0], [-9.88, -5.68, 37.93], [-12.27, -8.32, 37.92], [-4.78, -0.41, 37.48], [-1.81, -0.27, 37.47], [-8.72, -7.83, 36.57], [-4.1, -1.87, 36.57], [-2.3, -1.74, 36.57], [-11.03, -6.94, 36.57], [-7.0, -7.76, 36.57], [-12.38, -7.43, 36.57], [-9.66, -6.54, 36.57], [-1.81, -0.27, 35.67], [-4.78, -0.41, 35.66], [-12.26, -8.32, 35.22], [-9.88, -5.68, 35.22], [-3.2, -1.24, 35.15], [-7.82, -8.32, 35.14], [-2.56, -4.84, 34.7], [-6.26, -0.27, 34.7], [-2.04, -3.4, 33.79], [-10.77, -6.3, 33.79], [-8.97, -6.17, 33.79], [-6.58, -6.94, 33.79], [-11.45, -7.76, 33.79], [-7.93, -7.43, 33.79], [-2.99, -2.11, 33.79], [-6.26, -0.27, 32.89], [-2.56, -4.84, 32.88], [-7.81, -8.32, 32.45], [-3.2, -1.24, 32.44], [-9.88, -5.68, 32.37], [-12.27, -8.32, 32.36], [-4.78, -0.41, 31.93], [-1.81, -0.27, 31.92], [-8.69, -7.83, 31.01], [-4.11, -1.86, 30.98], [-2.32, -1.72, 31.0], [-11.03, -6.92, 31.04], [-6.97, -7.78, 31.01], [-12.39, -7.4, 31.03], [-9.65, -6.56, 31.04], [-1.81, -0.27, 30.1], [-4.76, -0.39, 30.09], [-12.26, -8.27, 29.68], [-9.86, -5.67, 29.72], [-3.22, -1.24, 29.51], [-7.78, -8.31, 29.53], [-2.54, -4.83, 29.25], [-6.23, -0.26, 29.17], [-2.12, -3.37, 28.36], [-10.7, -6.29, 28.28], [-8.88, -6.17, 28.26], [-6.66, -7.1, 27.36], [-11.43, -7.73, 28.27], [-7.86, -7.37, 28.25], [-3.07, -2.09, 28.17], [-6.38, -0.21, 27.45], [-2.51, -4.89, 27.52], [-9.83, -5.58, 26.84], [-12.16, -8.19, 26.81]], "largest_force_eV_per_A": 0.026}, "notes_on_the_results": {"warnings": ["The slab of CuPN₂ carries a field, by which its levels are put 0.13 eV lower at the interface than in its middle. The values are less sure for that.", "Alone, the slab of CuPN₂ has states deep in its gap, as a face that isn't fully reconstructed does. Its bare levels, the dipole and the work may therefore be far from a real surface's, and so may the line-up where the crystals hardly bond.", "Alone, the slab of B₄C has states deep in its gap, as a face that isn't fully reconstructed does. Its bare levels, the dipole and the work may therefore be far from a real surface's, and so may the line-up where the crystals hardly bond.", "The joined cell has next to no gap in r²SCAN, so the offsets depend on how the states there are filled.", "The joined cell has rearranged, moving an atom of Cu in CuPN₂ by 2.6 Å, and another search could end elsewhere.", "The crystals have begun to react or mix, and the values include that. These atoms have lost at least half of their shortest bonds to their own crystal, and are bonded to the other: 1 Cu of CuPN₂ (from N to B).", "Alone, the slab of B₄C has rearranged, moving an atom of B by 2.0 Å. Its bare levels are that slab's, and the work is measured against it.", "The joined cell is the search's own, and wasn't started again from the lower bare film, so it may not be the lowest. A lower one would have a higher work, and could have another line-up and dipole.", "The comparison with measurements had each search's own bare slabs and joined cell, so it doesn't test a work that is found this way."]}, "run_times": ["structure search with the learned potential PET-MAD and D3 (340 atoms): 2,871 s on 16 vCPUs (AMD EPYC).", "r²SCAN+rVV10 potentials and edges of a bulk crystal in our DFT code, 2 runs (8 to 15 atoms): 5 to 6 s each on 16 vCPUs (AMD EPYC).", "HSE06 band edges of a bulk crystal in our DFT code, 2 runs (8 to 15 atoms): 6 to 8 s each on 16 vCPUs (AMD EPYC).", "r²SCAN+rVV10 relaxation of a slab in our DFT code, 5 runs (160 to 340 atoms): 79 to 3,136 s each on 16 vCPUs (AMD EPYC, Intel Xeon).", "r²SCAN+rVV10 single point of a slab in our DFT code, 2 runs (340 atoms): 546 to 948 s each on 60 vCPUs (Intel Xeon).", "r²SCAN+rVV10 single point of a slab in our DFT code, 3 runs (160 to 180 atoms): 63 to 157 s each on 16 vCPUs (AMD EPYC, Intel Xeon).", "r²SCAN+rVV10 relaxation of the film that starts from the table's slab in our DFT code (180 atoms): 219 s on 16 vCPUs (Intel Xeon).", "r²SCAN+rVV10 single point of the film that starts from the table's slab in our DFT code (180 atoms): 101 s on 16 vCPUs (Intel Xeon).", "HSE06 band edges of CuPN₂, at listed points and over the zone, in our DFT code (8 atoms): 13 s on 16 vCPUs (AMD EPYC).", "HSE06 band edges of B₄C, at listed points and over the zone, in our DFT code (15 atoms): 14 s on 16 vCPUs (AMD EPYC)."]}